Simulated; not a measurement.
{"material": "P6₃/mmc MnTe(10-10) on F-43m AlSb(110)", "family": "junctions of semiconductors and insulators", "design": {"substrate": "AlSb", "film": "MnTe", "fit": 1}, "method": "One abrupt interface between two stoichiometric slabs in vacuum, at 0 K, with the film strained to the substrate. Indices are on the axes of each space group's standard setting. Each crystal was relaxed beforehand in r²SCAN+rVV10 in VASP. The learned potential PET-MAD ranked its faces and endings, and with D3 chose the arrangement, and but for magnetic metals and some other magnets set the film's thinning and inner displacements and each slab's far face, which DFT holds as they are. r²SCAN+rVV10 in our DFT code (PAW, 480 eV, dipole correction) relaxed up to 6 Å on each side of the interface, and the same atoms of each slab alone, for up to three pairs of endings. The values are those of the pair with the highest work of separation less the cost of its two cuts, which is the potential's less what the bare slabs gain in DFT. Band edges are those of the unstrained bulk crystals in HSE06, plus any spin–orbit shift from r²SCAN in VASP, lined up by the atoms' potentials in each slab's middle, and followed to the interface along any field there.", "check_against_measurements": {"summary": "The valence offsets were compared with published measurements on 103 pairs, whatever face was measured, and the conduction offsets on 40, many of them derived from measured gaps. They were 0.91 and 0.93 eV off (root mean square). Half of the valence offsets were within 0.38 eV, but 19 missed by over 1 eV, and the worst by 3.9 eV. Sorted afterwards, those with a face that is said to be made neutral by a partly filled plane, or with a warning of a field, did no better than predicting no change, and those with a gap of over 6 eV were about 1.2 eV off. The work and the dipole are unchecked. About a fifth of the library was added after this comparison: most of its magnets, ordered alloys and semimetals, every crystal of over 24 atoms, and those with Pr, Nd or a noble gas.", "properties": {"valence offset": {"bar": "missed, with a mean error in a change of 0.92 eV, against a bar of 0.35 and 1.76 for predicting no change", "least_change_taken_as_resolved": "0.95 eV"}, "conduction offset": {"bar": "missed, with a mean error in a change of 0.70 eV, against a bar of 0.35 and 1.42 for predicting no change", "least_change_taken_as_resolved": "0.95 eV"}}}, "known_limit": "Our DFT code often warns that a k-mesh, which is shifted off Γ, lacks the crystal's symmetry. For 107 bulk crystals with that warning, the HSE06 gaps were within 0.1 eV of VASP's. Its effect on the slabs is untested.", "warnings": ["HSE06 can miss a magnet's gap by over 1 eV. It makes those of iron(III)'s and chromium(III)'s oxides too wide, and those of manganese(II)'s compounds too narrow.", "Nothing tests how far the two crystals would react in time, or whether this interface could be grown. Other faces, endings or oxygen contents can give very different values."], "substrate": {"formula": "AlSb", "space_group": "F-43m", "lattice_lengths_A": [6.165, 6.165, 6.165], "face": "(110)", "cells_in_the_ending": 1, "outer_planes_before_relaxing": "AlSb, AlSb at 2.2 Å", "on_the_relaxed_bare_face": "each element's outermost atom lies at a depth of 0.0 Å for Sb and 0.8 Å for Al", "hse06_gap_eV": 1.55, "r2scan_rvv10_gap_without_spin_orbit_coupling_eV": 1.45, "spin_orbit_coupling_included": true, "bare_ionisation_energy_eV": 5.07, "bare_electron_affinity_eV": 3.52}, "film": {"formula": "MnTe", "space_group": "P6_3/mmc", "lattice_lengths_A": [4.113, 4.113, 6.571], "face": "(10-10)", "cells_in_the_ending": 1, "outer_planes_before_relaxing": "Te, Mn₂ at 1.2 Å, Te at 2.4 Å", "on_the_relaxed_bare_face": "each element's outermost atom lies at a depth of 0.0 Å for Te and 1.3 Å for Mn", "space_group_note": "The group is that without the spins. The cell was relaxed in a magnetic order of lower symmetry.", "note": "The lattice lengths are the unstrained crystal's, and the bare levels the strained film's.", "hse06_gap_eV": 1.07, "r2scan_rvv10_gap_without_spin_orbit_coupling_eV": 0.75, "spin_orbit_coupling_included": true, "bare_ionisation_energy_eV": 5.23, "bare_electron_affinity_eV": 4.16}, "fit": "5 cells of MnTe(10-10) on 5 of AlSb(110), with [1-21-3] along [1-1-2], in 134.4 Å² and 250 atoms; the film is strained by +2.6% and −3.1% in the plane and +0.4% along its normal", "values": {"valence_offset_eV": 0.18, "conduction_offset_eV": -0.31, "work_of_separation_J_per_m2": 0.53, "shortest_distance_across_A": 2.63, "interface_dipole_eV": 0.34, "alignment": "straddling (type I), with the lower conduction edge in MnTe and the higher valence edge in MnTe"}, "standard_errors": {}, "definitions": {"valence_offset_eV": "The film's valence edge less the substrate's.", "conduction_offset_eV": "The film's conduction edge less the substrate's.", "work_of_separation_J_per_m2": "The energy to part the interface into two relaxed slabs, with the film still strained.", "shortest_distance_across_A": "The shortest distance between an atom of the substrate and one of the film.", "interface_dipole_eV": "How far joining raises the film's levels against the substrate's, from where a common vacuum level puts them."}, "search": ["the learned potential PET-MAD, with D3's dispersion, relaxed 32 placings, and has a work of separation of 0.47 J/m² for this one", "AlSb ends, before relaxing and in one cell of its face, in AlSb, AlSb at 2.2 Å", "MnTe ends, before relaxing and in one cell of its face, in Te, Mn₂ at 1.2 Å, Te at 2.4 Å", "the potential has no spin, and was given Mg in place of Mn"], "other_endings": [], "bonding": "shortest distance across 2.63 Å (Te–Al, the film's atom first); contacts within 1.17 times their covalent radii and 0.7 Å of both atoms' shortest: Te–Al 2.2 per nm² at 2.63–2.68 Å, Mn–Al 1.5 per nm² at 2.70–2.79 Å, Te–Sb 1.5 per nm² at 2.79–2.80 Å, Mn–Sb 2.2 per nm² at 2.94–3.23 Å", "magnetism": ["bulk MnTe is antiferromagnetic, with 4.3 µB on Mn, which came lowest from 6 collinear starts in VASP's r²SCAN before it was relaxed, by 33 meV for each magnetic atom; longer and non-collinear orders weren't tried, and the real crystal's may differ", "in our DFT code's spheres, which differ from VASP's, its magnetic atoms nearest the interface have 4.3 to 4.5 µB on Mn, against 4.3 µB on Mn at the bare face; inside the slab they have 4.3 µB on Mn", "MnTe's cells are counted as magnetic ones, and its slab's moments needn't cancel", "MnTe's spin–orbit shifts are for one arbitrary direction of its spins", "with spins started as in the bulk, the joined cell has 0.0 µB, and its parts 0.0"], "moments_of_the_structures_atoms_bohr_magnetons": [-0.0, 0.0, 0.0, 0.0, -0.0, 0.0, 0.0, 0.0, -0.0, 0.0, 0.0, 0.0, -0.0, 0.0, -0.0, -0.0, -0.0, 0.0, 0.0, -0.0, -0.01, -0.0, 0.0, 0.0, 0.0, -0.0, 0.0, 0.0, 0.0, -0.0, 0.0, 0.0, -0.0, -0.0, 0.0, 0.0, -0.0, -0.0, 0.0, -0.0, 0.01, 0.0, -0.01, 0.01, -0.0, -0.0, -0.0, -0.0, -0.0, -0.0, -0.0, -0.0, -0.0, -0.0, -0.0, -0.0, -0.0, -0.0, -0.0, -0.0, -0.0, -0.0, -0.0, -0.0, -0.03, -0.0, 0.0, -0.0, -0.0, 0.0, 0.0, -0.0, -0.0, 0.0, 0.0, -0.0, -0.0, 0.0, 0.0, -0.0, -0.0, 0.0, 0.0, 0.0, -0.01, 0.0, -0.01, 0.0, 0.0, -0.0, -0.0, -0.0, 0.0, -0.0, -0.0, -0.0, 0.0, -0.0, -0.0, -0.0, 0.0, -0.0, -0.0, -0.0, 0.0, -0.0, -0.0, -0.0, -0.02, -0.01, 0.0, 4.38, -4.39, 0.0, -0.0, 4.36, -4.36, -0.0, 0.0, 4.33, -4.33, -0.0, 0.0, 4.33, -4.33, -0.0, -0.0, 4.32, -4.33, 0.0, -0.0, 4.32, -4.32, 0.0, 0.0, 4.24, -4.39, -0.01, 0.0, 4.38, -4.39, 0.0, -0.0, 4.36, -4.36, -0.0, 0.0, 4.33, -4.33, -0.0, -0.0, 4.33, -4.33, -0.0, 0.0, 4.33, -4.33, 0.0, -0.0, 4.32, -4.31, -0.01, 0.0, 4.33, -4.38, -0.01, 0.0, 4.38, -4.39, 0.0, -0.0, 4.36, -4.36, -0.0, 0.0, 4.33, -4.33, -0.0, 0.0, 4.33, -4.33, -0.0, -0.0, 4.32, -4.33, -0.0, 0.0, 4.32, -4.33, 0.0, 0.0, 4.35, -4.33, 0.0, 0.0, 4.38, -4.39, 0.0, -0.0, 4.36, -4.36, -0.0, 0.0, 4.33, -4.33, -0.0, 0.0, 4.33, -4.33, 0.0, 0.0, 4.33, -4.33, -0.0, 0.0, 4.31, -4.31, -0.01, 0.01, 4.27, -4.29, -0.0, 0.0, 4.38, -4.39, 0.0, -0.0, 4.36, -4.36, -0.0, 0.0, 4.33, -4.33, -0.0, 0.0, 4.33, -4.33, -0.0, -0.0, 4.33, -4.32, -0.0, 0.0, 4.32, -4.34, 0.0, -0.01, 4.46, -4.18, 0.01], "structure": {"cell_A": [[4.359, 6.165, 0.0], [-13.078, 12.33, 0.0], [0.0, 0.0, 61.44]], "symbols": "Al Sb Al Sb Al Sb Al Sb Al Sb Al Sb Al Sb Al Sb Al Sb Al Sb Al Sb Al Sb Al Sb Al Sb Al Sb Al Sb Al Sb Al Sb Al Sb Al Sb Al Sb Al Sb Al Sb Al Sb Al Sb Al Sb Al Sb Al Sb Al Sb Al Sb Al Sb Al Sb Al Sb Al Sb Al Sb Al Sb Al Sb Al Sb Al Sb Al Sb Al Sb Al Sb Al Sb Al Sb Al Sb Al Sb Al Sb Al Sb Al Sb Al Sb Al Sb Al Sb Al Sb Al Sb Al Sb Te Mn Mn Te Te Mn Mn Te Te Mn Mn Te Te Mn Mn Te Te Mn Mn Te Te Mn Mn Te Te Mn Mn Te Te Mn Mn Te Te Mn Mn Te Te Mn Mn Te Te Mn Mn Te Te Mn Mn Te Te Mn Mn Te Te Mn Mn Te Te Mn Mn Te Te Mn Mn Te Te Mn Mn Te Te Mn Mn Te Te Mn Mn Te Te Mn Mn Te Te Mn Mn Te Te Mn Mn Te Te Mn Mn Te Te Mn Mn Te Te Mn Mn Te Te Mn Mn Te Te Mn Mn Te Te Mn Mn Te Te Mn Mn Te Te Mn Mn Te Te Mn Mn Te Te Mn Mn Te Te Mn Mn Te Te Mn Mn Te Te Mn Mn Te", "substrate_atoms": 110, "positions_from_the_learned_potential_A": [[-8.73, 12.82, 7.36], [-6.54, 14.06, 6.55], [-6.54, 15.39, 8.88], [-8.72, 16.94, 9.01], [-8.72, 12.35, 11.17], [-6.54, 13.9, 11.13], [-6.54, 15.41, 13.33], [-8.72, 16.95, 13.33], [-8.72, 12.33, 15.51], [-6.54, 13.87, 15.51], [-6.54, 15.41, 17.69], [-8.72, 16.95, 17.69], [-8.72, 12.33, 19.87], [-6.54, 13.87, 19.87], [-6.54, 15.41, 22.05], [-8.72, 16.95, 22.05], [-8.69, 12.45, 24.13], [-6.45, 13.91, 24.23], [-6.41, 15.56, 26.32], [-8.79, 16.73, 26.21], [-8.57, 12.84, 28.26], [-6.36, 14.37, 28.63], [-4.37, 6.65, 7.36], [-2.18, 7.9, 6.55], [-2.18, 9.22, 8.88], [-4.36, 10.77, 9.01], [-4.36, 6.19, 11.17], [-2.18, 7.74, 11.13], [-2.18, 9.25, 13.33], [-4.36, 10.79, 13.33], [-4.36, 6.17, 15.51], [-2.18, 7.71, 15.51], [-2.18, 9.25, 17.69], [-4.36, 10.79, 17.69], [-4.36, 6.17, 19.87], [-2.18, 7.71, 19.87], [-2.18, 9.25, 22.05], [-4.36, 10.79, 22.05], [-4.33, 6.2, 24.18], [-2.18, 7.76, 24.31], [-2.19, 9.26, 26.58], [-4.29, 10.93, 26.56], [-4.19, 6.36, 28.21], [-2.08, 7.84, 28.85], [-4.37, 12.82, 7.36], [-6.54, 7.9, 6.55], [-6.54, 9.22, 8.88], [-8.72, 10.77, 9.01], [-4.36, 12.35, 11.17], [-6.54, 7.74, 11.13], [-6.54, 9.25, 13.33], [-8.72, 10.79, 13.33], [-4.36, 12.33, 15.51], [-6.54, 7.71, 15.51], [-6.54, 9.25, 17.69], [-8.72, 10.79, 17.69], [-4.36, 12.33, 19.87], [-6.54, 7.71, 19.87], [-6.54, 9.25, 22.05], [-8.72, 10.79, 22.05], [-4.31, 12.32, 24.26], [-6.51, 7.73, 24.22], [-6.49, 9.51, 26.23], [-8.65, 11.01, 26.33], [-4.42, 12.45, 28.86], [-6.55, 7.66, 28.12], [-0.01, 0.49, 7.36], [-10.9, 14.06, 6.55], [-10.9, 15.39, 8.88], [0.0, 4.61, 9.01], [-0.0, 0.02, 11.17], [-10.9, 13.9, 11.13], [2.18, 3.08, 13.33], [0.0, 4.62, 13.33], [-0.0, 0.0, 15.51], [-10.9, 13.87, 15.51], [-10.9, 15.41, 17.69], [0.0, 4.62, 17.69], [0.0, 0.0, 19.87], [-10.9, 13.87, 19.87], [2.18, 3.08, 22.05], [0.0, 4.62, 22.05], [4.32, 6.13, 24.2], [-10.95, 13.86, 24.24], [2.04, 2.93, 26.52], [-0.1, 4.51, 26.42], [-8.72, 18.23, 28.33], [-11.07, 13.76, 28.76], [-0.01, 6.65, 7.36], [2.18, 7.9, 6.55], [-2.18, 3.06, 8.88], [-4.36, 4.61, 9.01], [-0.0, 6.19, 11.17], [2.18, 7.74, 11.13], [-2.18, 3.08, 13.33], [-4.36, 4.62, 13.33], [0.0, 6.17, 15.51], [2.18, 7.71, 15.51], [-2.18, 3.08, 17.69], [-4.36, 4.62, 17.69], [0.0, 6.17, 19.87], [2.18, 7.71, 19.87], [-2.18, 3.08, 22.05], [-4.36, 4.62, 22.05], [-0.08, 6.11, 24.26], [2.12, 7.62, 24.17], [-2.25, 3.0, 26.31], [-4.35, 4.58, 26.29], [-0.23, 5.8, 28.78], [2.01, 7.22, 28.16], [0.4, 2.7, 54.89], [-0.11, 0.3, 53.48], [-10.43, 13.73, 53.48], [-9.63, 16.26, 52.41], [-11.81, 13.18, 51.01], [-1.14, 2.08, 49.84], [1.94, 3.33, 49.85], [2.58, 5.78, 48.58], [0.4, 2.7, 47.41], [4.11, 6.4, 46.21], [-10.28, 13.8, 46.21], [-9.63, 16.26, 45.01], [-11.81, 13.18, 43.83], [-1.13, 2.09, 42.63], [1.93, 3.32, 42.63], [2.58, 5.78, 41.43], [0.4, 2.7, 40.26], [4.11, 6.4, 39.05], [-10.28, 13.8, 39.05], [-9.63, 16.26, 37.85], [-11.81, 13.18, 36.68], [-1.13, 2.13, 35.41], [1.97, 3.28, 35.42], [2.52, 5.82, 34.24], [0.58, 2.85, 32.9], [-0.21, 0.32, 32.11], [-10.28, 13.85, 31.69], [-9.4, 16.68, 30.41], [-1.34, 6.4, 54.89], [-1.85, 4.0, 53.48], [0.9, 5.1, 53.48], [1.71, 7.63, 52.41], [-0.47, 4.55, 51.01], [-2.88, 5.77, 49.84], [0.2, 7.03, 49.85], [0.84, 9.48, 48.58], [-1.34, 6.4, 47.41], [-2.0, 3.93, 46.21], [1.06, 5.17, 46.21], [1.71, 7.63, 45.01], [-0.47, 4.55, 43.83], [-2.87, 5.78, 42.63], [0.18, 7.02, 42.63], [0.84, 9.48, 41.43], [-1.34, 6.4, 40.26], [-2.0, 3.93, 39.05], [1.06, 5.17, 39.05], [1.71, 7.63, 37.85], [-0.47, 4.55, 36.68], [-2.88, 5.76, 35.43], [0.17, 7.09, 35.48], [-3.5, 3.33, 34.14], [-1.32, 6.4, 32.95], [-1.68, 4.53, 30.94], [1.16, 5.3, 31.58], [1.94, 8.03, 30.81], [-3.09, 10.1, 54.89], [-3.59, 7.7, 53.48], [-0.84, 8.8, 53.48], [-4.4, 5.17, 52.41], [-2.22, 8.25, 51.01], [-4.62, 9.47, 49.84], [-1.55, 10.73, 49.85], [-5.27, 7.02, 48.58], [-3.09, 10.1, 47.41], [-3.74, 7.63, 46.21], [-0.69, 8.87, 46.21], [-4.4, 5.17, 45.01], [-2.22, 8.25, 43.83], [-4.61, 9.48, 42.63], [-1.56, 10.72, 42.63], [-5.27, 7.02, 41.43], [-3.09, 10.1, 40.26], [-3.74, 7.63, 39.05], [-0.69, 8.87, 39.05], [-4.4, 5.17, 37.85], [-2.22, 8.25, 36.68], [-4.59, 9.45, 35.45], [-1.53, 10.69, 35.41], [-5.29, 6.99, 34.17], [-3.13, 10.05, 32.92], [-3.72, 7.55, 31.72], [-0.71, 8.86, 31.77], [-4.52, 5.12, 30.5], [-4.83, 13.79, 54.89], [-5.34, 11.4, 53.48], [-2.58, 12.5, 53.48], [-6.14, 8.87, 52.41], [-3.96, 11.95, 51.01], [-6.37, 13.17, 49.84], [-7.65, 8.26, 49.85], [-7.01, 10.72, 48.58], [-4.83, 13.8, 47.41], [-5.48, 11.33, 46.21], [-2.43, 12.56, 46.21], [-6.14, 8.87, 45.01], [-3.96, 11.95, 43.83], [-6.36, 13.18, 42.63], [-7.66, 8.25, 42.63], [-7.01, 10.72, 41.43], [-4.83, 13.8, 40.26], [-5.48, 11.33, 39.05], [-2.43, 12.56, 39.05], [-6.14, 8.87, 37.85], [-3.96, 11.95, 36.68], [-6.38, 13.2, 35.47], [-7.66, 8.25, 35.46], [-6.92, 10.69, 34.26], [-4.95, 13.7, 32.98], [-5.31, 11.42, 31.35], [-2.53, 12.52, 31.75], [-6.12, 8.82, 30.61], [-10.94, 11.33, 54.89], [-7.08, 15.1, 53.48], [-8.69, 10.03, 53.48], [-7.88, 12.56, 52.41], [-5.7, 15.65, 51.01], [-8.11, 16.87, 49.84], [-9.4, 11.96, 49.85], [-8.75, 14.42, 48.58], [-10.94, 11.33, 47.41], [-7.23, 15.03, 46.21], [-8.54, 10.1, 46.21], [-7.88, 12.57, 45.01], [-5.7, 15.65, 43.83], [-8.1, 16.88, 42.63], [-9.41, 11.95, 42.63], [-8.75, 14.42, 41.43], [-10.94, 11.33, 40.26], [-7.23, 15.03, 39.05], [-8.54, 10.1, 39.05], [-7.88, 12.57, 37.85], [-5.7, 15.65, 36.68], [-8.1, 16.88, 35.43], [-9.4, 11.96, 35.42], [-8.72, 14.42, 34.13], [-10.94, 11.3, 33.0], [-7.2, 14.99, 31.49], [-8.47, 9.94, 32.13], [-8.05, 12.19, 30.74]], "relaxed_positions_A": [[-8.73, 12.82, 7.36], [-6.54, 14.06, 6.55], [-6.54, 15.39, 8.88], [-8.72, 16.94, 9.01], [-8.72, 12.35, 11.17], [-6.54, 13.9, 11.13], [-6.54, 15.41, 13.33], [-8.72, 16.95, 13.33], [-8.72, 12.33, 15.51], [-6.54, 13.87, 15.51], [-6.54, 15.41, 17.69], [-8.72, 16.95, 17.69], [-8.72, 12.33, 19.87], [-6.54, 13.87, 19.87], [-6.54, 15.41, 22.05], [-8.72, 16.95, 22.05], [-8.69, 12.44, 24.16], [-6.46, 13.91, 24.24], [-6.41, 15.56, 26.36], [-8.78, 16.77, 26.26], [-8.57, 12.81, 28.31], [-6.38, 14.37, 28.69], [-4.37, 6.65, 7.36], [-2.18, 7.9, 6.55], [-2.18, 9.22, 8.88], [-4.36, 10.77, 9.01], [-4.36, 6.19, 11.17], [-2.18, 7.74, 11.13], [-2.18, 9.25, 13.33], [-4.36, 10.79, 13.33], [-4.36, 6.17, 15.51], [-2.18, 7.71, 15.51], [-2.18, 9.25, 17.69], [-4.36, 10.79, 17.69], [-4.36, 6.17, 19.87], [-2.18, 7.71, 19.87], [-2.18, 9.25, 22.05], [-4.36, 10.79, 22.05], [-4.34, 6.19, 24.2], [-2.18, 7.76, 24.32], [-2.19, 9.26, 26.6], [-4.31, 10.92, 26.58], [-4.2, 6.35, 28.29], [-2.1, 7.86, 28.92], [-4.37, 12.82, 7.36], [-6.54, 7.9, 6.55], [-6.54, 9.22, 8.88], [-8.72, 10.77, 9.01], [-4.36, 12.35, 11.17], [-6.54, 7.74, 11.13], [-6.54, 9.25, 13.33], [-8.72, 10.79, 13.33], [-4.36, 12.33, 15.51], [-6.54, 7.71, 15.51], [-6.54, 9.25, 17.69], [-8.72, 10.79, 17.69], [-4.36, 12.33, 19.87], [-6.54, 7.71, 19.87], [-6.54, 9.25, 22.05], [-8.72, 10.79, 22.05], [-4.32, 12.32, 24.27], [-6.52, 7.73, 24.23], [-6.49, 9.46, 26.27], [-8.64, 11.0, 26.36], [-4.45, 12.41, 28.92], [-6.57, 7.62, 28.18], [-0.01, 0.49, 7.36], [-10.9, 14.06, 6.55], [-10.9, 15.39, 8.88], [0.0, 4.61, 9.01], [-0.0, 0.02, 11.17], [-10.9, 13.9, 11.13], [2.18, 3.08, 13.33], [0.0, 4.62, 13.33], [0.0, 0.0, 15.51], [-10.9, 13.87, 15.51], [-10.9, 15.41, 17.69], [0.0, 4.62, 17.69], [0.0, 0.0, 19.87], [-10.9, 13.87, 19.87], [2.18, 3.08, 22.05], [0.0, 4.62, 22.05], [4.33, 6.13, 24.21], [-10.95, 13.87, 24.25], [2.06, 2.94, 26.55], [-0.09, 4.52, 26.46], [-8.71, 18.25, 28.4], [-11.04, 13.77, 28.81], [-0.01, 6.65, 7.36], [2.18, 7.9, 6.55], [-2.18, 3.06, 8.88], [-4.36, 4.61, 9.01], [-0.0, 6.19, 11.17], [2.18, 7.74, 11.13], [-2.18, 3.08, 13.33], [-4.36, 4.62, 13.33], [0.0, 6.17, 15.51], [2.18, 7.71, 15.51], [-2.18, 3.08, 17.69], [-4.36, 4.62, 17.69], [0.0, 6.17, 19.87], [2.18, 7.71, 19.87], [-2.18, 3.08, 22.05], [-4.36, 4.62, 22.05], [-0.07, 6.11, 24.28], [2.13, 7.63, 24.18], [-2.24, 3.01, 26.33], [-4.35, 4.6, 26.33], [-0.24, 5.82, 28.83], [2.01, 7.24, 28.21], [0.4, 2.69, 54.74], [-0.11, 0.3, 53.32], [-10.43, 13.73, 53.33], [-9.63, 16.26, 52.25], [-11.81, 13.18, 50.86], [-1.14, 2.07, 49.69], [1.94, 3.33, 49.69], [2.58, 5.78, 48.43], [0.4, 2.7, 47.26], [4.11, 6.4, 46.05], [-10.28, 13.79, 46.05], [-9.63, 16.26, 44.85], [-11.81, 13.18, 43.68], [-1.13, 2.08, 42.48], [1.93, 3.31, 42.48], [2.58, 5.78, 41.27], [0.4, 2.7, 40.1], [4.11, 6.4, 38.9], [-10.28, 13.79, 38.9], [-9.63, 16.26, 37.7], [-11.81, 13.18, 36.52], [-1.14, 2.14, 35.31], [1.99, 3.28, 35.31], [2.52, 5.83, 34.19], [0.61, 2.83, 32.87], [-0.21, 0.35, 32.1], [-10.28, 13.8, 31.67], [-9.43, 16.7, 30.47], [-1.35, 6.39, 54.74], [-1.85, 4.0, 53.32], [0.9, 5.09, 53.33], [1.71, 7.63, 52.25], [-0.47, 4.55, 50.86], [-2.88, 5.77, 49.69], [0.19, 7.02, 49.69], [0.84, 9.48, 48.43], [-1.34, 6.4, 47.26], [-2.0, 3.93, 46.05], [1.06, 5.16, 46.05], [1.71, 7.63, 44.85], [-0.47, 4.55, 43.68], [-2.87, 5.78, 42.48], [0.18, 7.01, 42.48], [0.84, 9.48, 41.27], [-1.34, 6.4, 40.1], [-2.0, 3.93, 38.9], [1.06, 5.16, 38.9], [1.71, 7.63, 37.7], [-0.47, 4.55, 36.52], [-2.89, 5.74, 35.33], [0.16, 7.07, 35.37], [-3.52, 3.32, 34.11], [-1.33, 6.4, 32.93], [-1.58, 4.55, 30.93], [1.16, 5.31, 31.58], [1.92, 8.07, 30.87], [-3.09, 10.09, 54.74], [-3.6, 7.69, 53.32], [-0.84, 8.79, 53.33], [-4.4, 5.16, 52.25], [-2.22, 8.25, 50.86], [-4.63, 9.47, 49.69], [-1.55, 10.72, 49.69], [-5.27, 7.01, 48.43], [-3.09, 10.1, 47.26], [-3.74, 7.63, 46.05], [-0.69, 8.86, 46.05], [-4.4, 5.16, 44.85], [-2.22, 8.25, 43.68], [-4.61, 9.48, 42.48], [-1.56, 10.71, 42.48], [-5.27, 7.01, 41.27], [-3.09, 10.1, 40.1], [-3.74, 7.63, 38.9], [-0.69, 8.86, 38.9], [-4.4, 5.16, 37.7], [-2.22, 8.25, 36.52], [-4.59, 9.45, 35.34], [-1.53, 10.68, 35.31], [-5.28, 6.99, 34.13], [-3.11, 10.06, 32.89], [-3.7, 7.57, 31.71], [-0.76, 8.83, 31.75], [-4.46, 5.11, 30.59], [-4.83, 13.79, 54.74], [-5.34, 11.39, 53.32], [-2.58, 12.49, 53.33], [-6.14, 8.86, 52.25], [-3.96, 11.94, 50.86], [-6.37, 13.17, 49.69], [-7.65, 8.26, 49.69], [-7.01, 10.71, 48.43], [-4.83, 13.79, 47.26], [-5.49, 11.33, 46.05], [-2.43, 12.56, 46.05], [-6.14, 8.86, 44.85], [-3.96, 11.94, 43.68], [-6.36, 13.18, 42.48], [-7.66, 8.24, 42.48], [-7.01, 10.71, 41.27], [-4.83, 13.79, 40.1], [-5.49, 11.33, 38.9], [-2.43, 12.56, 38.9], [-6.14, 8.86, 37.7], [-3.96, 11.94, 36.52], [-6.4, 13.18, 35.36], [-7.67, 8.24, 35.37], [-6.93, 10.67, 34.21], [-4.94, 13.7, 32.94], [-5.25, 11.43, 31.31], [-2.52, 12.53, 31.8], [-6.12, 8.81, 30.67], [-10.94, 11.32, 54.74], [-7.08, 15.09, 53.32], [-8.69, 10.03, 53.33], [-7.88, 12.56, 52.25], [-5.7, 15.64, 50.86], [-8.11, 16.87, 49.69], [-9.4, 11.96, 49.69], [-8.76, 14.41, 48.43], [-10.94, 11.33, 47.26], [-7.23, 15.03, 46.05], [-8.54, 10.09, 46.05], [-7.88, 12.56, 44.85], [-5.7, 15.64, 43.68], [-8.1, 16.88, 42.48], [-9.41, 11.94, 42.48], [-8.76, 14.41, 41.27], [-10.94, 11.33, 40.1], [-7.23, 15.03, 38.9], [-8.54, 10.09, 38.9], [-7.88, 12.56, 37.7], [-5.7, 15.64, 36.52], [-8.1, 16.86, 35.33], [-9.41, 11.96, 35.32], [-8.72, 14.42, 34.05], [-10.96, 11.29, 32.97], [-7.19, 14.99, 31.45], [-8.52, 9.94, 32.15], [-8.02, 12.16, 30.81]], "largest_force_eV_per_A": 0.05}, "run_times": ["structure search with the learned potential PET-MAD and D3 (250 atoms): 469 s on 16 vCPUs (AMD EPYC).", "r²SCAN+rVV10 potentials and edges of a bulk crystal in our DFT code, 2 runs (2 to 4 atoms): 6 to 8 s each on 16 vCPUs (AMD EPYC).", "HSE06 band edges of a bulk crystal in our DFT code, 2 runs (2 to 4 atoms): 14 to 15 s each on 16 vCPUs (AMD EPYC).", "r²SCAN+rVV10 relaxation of a slab in our DFT code (250 atoms): 1,433 s on 60 vCPUs (AMD EPYC).", "r²SCAN+rVV10 single point of a slab in our DFT code (250 atoms): 554 s on 60 vCPUs (AMD EPYC).", "r²SCAN+rVV10 relaxation of a slab in our DFT code, 2 runs (110 to 140 atoms): 52 to 1,396 s each on 16 vCPUs (AMD EPYC, Intel Xeon).", "r²SCAN+rVV10 single point of a slab in our DFT code, 2 runs (110 to 140 atoms): 70 to 229 s each on 16 vCPUs (AMD EPYC)."]}